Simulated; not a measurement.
{"material": "F-43m SiC(110) on F-43m AlP(110)", "family": "junctions of semiconductors and insulators", "design": {"substrate": "AlP", "film": "SiC", "fit": 1}, "method": "One abrupt interface between two stoichiometric slabs in vacuum, at 0 K, with the film strained to the substrate. Indices are on the axes of each space group's standard setting. Each crystal was relaxed beforehand in r²SCAN+rVV10 in VASP. The learned potential PET-MAD ranked its faces and endings, and with D3 chose the arrangement, and but for magnetic metals and some other magnets set the film's thinning and inner displacements and each slab's far face, which DFT holds as they are. r²SCAN+rVV10 in our DFT code (PAW, 480 eV, dipole correction) relaxed up to 6 Å on each side of the interface, and the same atoms of each slab alone, for up to three pairs of endings. The values are those of the pair with the highest work of separation less the cost of its two cuts, which is the potential's less what the bare slabs gain in DFT. Band edges are those of the unstrained bulk crystals in HSE06, plus any spin–orbit shift from r²SCAN in VASP, lined up by the atoms' potentials in each slab's middle, and followed to the interface along any field there.", "check_against_measurements": {"summary": "The valence offsets were compared with published measurements on 103 pairs, whatever face was measured, and the conduction offsets on 40, many of them derived from measured gaps. They were 0.91 and 0.93 eV off (root mean square). Half of the valence offsets were within 0.38 eV, but 19 missed by over 1 eV, and the worst by 3.9 eV. Sorted afterwards, those with a face that is said to be made neutral by a partly filled plane, or with a warning of a field, did no better than predicting no change, and those with a gap of over 6 eV were about 1.2 eV off. The work and the dipole are unchecked. About a fifth of the library was added after this comparison: most of its magnets, ordered alloys and semimetals, every crystal of over 24 atoms, and those with Pr, Nd or a noble gas.", "properties": {"valence offset": {"bar": "missed, with a mean error in a change of 0.92 eV, against a bar of 0.35 and 1.76 for predicting no change", "least_change_taken_as_resolved": "0.95 eV"}, "conduction offset": {"bar": "missed, with a mean error in a change of 0.70 eV, against a bar of 0.35 and 1.42 for predicting no change", "least_change_taken_as_resolved": "0.95 eV"}}}, "known_limit": "Our DFT code often warns that a k-mesh, which is shifted off Γ, lacks the crystal's symmetry. For 107 bulk crystals with that warning, the HSE06 gaps were within 0.1 eV of VASP's. Its effect on the slabs is untested.", "warnings": ["Nothing tests how far the two crystals would react in time, or whether this interface could be grown. Other faces, endings or oxygen contents can give very different values."], "caution": "Some of these results are doubtful; see the notes after them.", "substrate": {"formula": "AlP", "space_group": "F-43m", "lattice_lengths_A": [5.464, 5.464, 5.464], "face": "(110)", "cells_in_the_ending": 1, "outer_planes_before_relaxing": "AlP, AlP at 1.9 Å", "on_the_relaxed_bare_face": "each element's outermost atom lies at a depth of 0.0 Å for P and 0.6 Å for Al", "hse06_gap_eV": 2.27, "r2scan_rvv10_gap_without_spin_orbit_coupling_eV": 1.86, "spin_orbit_coupling_included": false, "bare_ionisation_energy_eV": 6.28, "bare_electron_affinity_eV": 4.02}, "film": {"formula": "SiC", "space_group": "F-43m", "lattice_lengths_A": [4.35, 4.35, 4.35], "face": "(110)", "cells_in_the_ending": 1, "outer_planes_before_relaxing": "SiC, SiC at 1.5 Å", "on_the_relaxed_bare_face": "each element's outermost atom lies at a depth of 0.0 Å for C and 0.2 Å for Si", "note": "The lattice lengths are the unstrained crystal's, and the bare levels the strained film's.", "hse06_gap_eV": 2.22, "r2scan_rvv10_gap_without_spin_orbit_coupling_eV": 1.68, "spin_orbit_coupling_included": false, "bare_ionisation_energy_eV": 6.91, "bare_electron_affinity_eV": 4.68}, "fit": "3 cells of SiC(110) on 2 of AlP(110), with [1-1-2] along [001], in 42.2 Å² and 112 atoms; the film is strained by +2.5% and +2.5% in the plane and −0.6% along its normal", "values": {"valence_offset_eV": -0.31, "conduction_offset_eV": -0.35, "work_of_separation_J_per_m2": 2.46, "shortest_distance_across_A": 1.91, "interface_dipole_eV": 0.31, "alignment": "staggered (type II), with the lower conduction edge in SiC and the higher valence edge in AlP"}, "standard_errors": {}, "definitions": {"valence_offset_eV": "The film's valence edge less the substrate's.", "conduction_offset_eV": "The film's conduction edge less the substrate's.", "work_of_separation_J_per_m2": "The energy to part the interface into two relaxed slabs, with the film still strained.", "shortest_distance_across_A": "The shortest distance between an atom of the substrate and one of the film.", "interface_dipole_eV": "How far joining raises the film's levels against the substrate's, from where a common vacuum level puts them."}, "search": ["the learned potential PET-MAD, with D3's dispersion, relaxed 32 placings, and has a work of separation of 2.32 J/m² for this one", "AlP ends, before relaxing and in one cell of its face, in AlP, AlP at 1.9 Å", "SiC ends, before relaxing and in one cell of its face, in SiC, SiC at 1.5 Å"], "other_endings": [], "bonding": "shortest distance across 1.91 Å (C–P, the film's atom first); contacts within 1.17 times their covalent radii and 0.7 Å of both atoms' shortest: C–P 2.4 per nm² at 1.91 Å, C–Al 4.7 per nm² at 1.95–2.10 Å, Si–P 2.4 per nm² at 2.22 Å, Si–Al 2.4 per nm² at 2.54 Å", "structure": {"cell_A": [[0.0, 5.464, 0.0], [-7.727, 0.0, 0.0], [0.0, 0.0, 50.4]], "symbols": "Al P Al P Al P Al P Al P Al P Al P Al P Al P Al P Al P Al P Al P Al P Al P Al P Al P Al P Al P Al P Si C Si C Si C Si C Si C Si C Si C Si C Si C Si C Si C Si C Si C Si C Si C Si C Si C Si C Si C Si C Si C Si C Si C Si C Si C Si C Si C Si C Si C Si C Si C Si C Si C Si C Si C Si C", "substrate_atoms": 40, "positions_from_the_learned_potential_A": [[-1.94, 2.33, 7.84], [-3.87, 1.22, 7.23], [-3.86, 0.0, 9.26], [-1.93, 4.1, 9.35], [-1.93, 2.72, 11.29], [-3.86, 1.34, 11.25], [-3.86, 0.0, 13.2], [-1.93, 4.1, 13.2], [-1.93, 2.73, 15.13], [-3.86, 1.37, 15.13], [-3.86, 0.0, 17.06], [-1.93, 4.1, 17.06], [-1.93, 2.73, 18.99], [-3.86, 1.37, 18.99], [-3.86, 5.43, 20.92], [-1.9, 4.12, 20.86], [-1.96, 2.77, 22.75], [-3.85, 1.45, 22.75], [-3.43, 0.88, 24.99], [-2.19, 4.38, 24.48], [-5.8, 2.33, 7.84], [-0.0, 1.22, 7.23], [-0.0, 0.0, 9.26], [-5.8, 4.1, 9.35], [-5.79, 2.72, 11.29], [-7.73, 1.34, 11.25], [0.0, 0.0, 13.2], [-5.8, 4.1, 13.2], [-5.8, 2.73, 15.13], [0.0, 1.37, 15.13], [0.0, 0.0, 17.06], [-5.8, 4.1, 17.06], [-5.8, 2.73, 18.99], [0.0, 1.37, 18.99], [-7.72, 0.02, 20.91], [-5.82, 4.1, 20.98], [-5.83, 2.61, 22.84], [-0.04, 1.28, 22.91], [-7.7, 5.08, 24.71], [-6.21, 3.18, 25.1], [-3.01, 0.87, 42.96], [-2.19, 4.76, 43.17], [-2.88, 3.78, 41.75], [-2.21, 2.0, 41.73], [-2.89, 1.05, 40.15], [-2.24, 4.7, 40.17], [-2.88, 3.78, 38.65], [-2.23, 1.97, 38.65], [-2.88, 1.05, 37.12], [-2.23, 4.7, 37.12], [-2.88, 3.78, 35.59], [-2.23, 1.97, 35.59], [-2.88, 1.05, 34.06], [-2.23, 4.7, 34.06], [-2.88, 3.78, 32.53], [-2.23, 1.97, 32.53], [-2.88, 1.05, 31.01], [-2.23, 4.7, 31.0], [-2.88, 3.77, 29.47], [-2.22, 1.95, 29.48], [-2.86, 1.02, 27.95], [-2.25, 4.66, 27.89], [-2.95, 3.61, 26.4], [-2.22, 1.89, 26.38], [-5.59, 2.69, 42.96], [-4.76, 1.12, 43.17], [-5.46, 0.14, 41.75], [-4.79, 3.82, 41.73], [-5.46, 2.87, 40.15], [-4.81, 1.06, 40.17], [-5.46, 0.14, 38.65], [-4.81, 3.79, 38.65], [-5.46, 2.87, 37.12], [-4.81, 1.06, 37.12], [-5.46, 0.14, 35.59], [-4.81, 3.79, 35.59], [-5.46, 2.87, 34.06], [-4.81, 1.06, 34.06], [-5.46, 0.14, 32.53], [-4.81, 3.79, 32.53], [-5.45, 2.87, 31.01], [-4.81, 1.06, 31.02], [-5.46, 0.14, 29.49], [-4.8, 3.79, 29.49], [-5.48, 2.86, 28.0], [-4.77, 1.08, 28.0], [-5.37, 0.18, 26.45], [-4.93, 3.76, 26.43], [-0.44, 4.51, 42.96], [-7.34, 2.94, 43.17], [-0.31, 1.96, 41.75], [-7.36, 0.18, 41.73], [-0.31, 4.69, 40.15], [-7.39, 2.88, 40.17], [-0.31, 1.96, 38.65], [-7.38, 0.15, 38.65], [-0.31, 4.69, 37.12], [-7.38, 2.88, 37.12], [-0.31, 1.96, 35.59], [-7.38, 0.15, 35.59], [-0.31, 4.69, 34.06], [-7.38, 2.88, 34.06], [-0.31, 1.96, 32.53], [-7.38, 0.15, 32.53], [-0.31, 4.7, 31.0], [-7.38, 2.89, 31.01], [-0.31, 1.97, 29.5], [-7.39, 0.16, 29.48], [-0.3, 4.73, 27.92], [-7.4, 2.93, 27.99], [-0.25, 1.98, 26.48], [-7.28, 0.28, 26.49]], "relaxed_positions_A": [[-1.94, 2.33, 7.84], [-3.87, 1.22, 7.23], [-3.86, 0.0, 9.26], [-1.93, 4.1, 9.35], [-1.93, 2.72, 11.29], [-3.86, 1.34, 11.25], [-3.86, 0.0, 13.2], [-1.93, 4.1, 13.2], [-1.93, 2.73, 15.13], [-3.86, 1.37, 15.13], [-3.86, 0.0, 17.06], [-1.93, 4.1, 17.06], [-1.93, 2.73, 18.99], [-3.86, 1.37, 18.99], [-3.85, 5.43, 20.92], [-1.89, 4.13, 20.86], [-1.94, 2.77, 22.76], [-3.84, 1.45, 22.74], [-3.43, 0.89, 24.98], [-2.2, 4.39, 24.48], [-5.8, 2.33, 7.84], [-0.0, 1.22, 7.23], [-0.0, 0.0, 9.26], [-5.8, 4.1, 9.35], [-5.79, 2.72, 11.29], [-7.73, 1.34, 11.25], [0.0, 0.0, 13.2], [-5.8, 4.1, 13.2], [-5.8, 2.73, 15.13], [0.0, 1.37, 15.13], [0.0, 0.0, 17.06], [-5.8, 4.1, 17.06], [-5.8, 2.73, 18.99], [0.0, 1.37, 18.99], [-7.71, 0.03, 20.92], [-5.81, 4.1, 20.97], [-5.81, 2.62, 22.85], [-0.03, 1.28, 22.92], [-7.7, 5.06, 24.72], [-6.19, 3.17, 25.11], [-3.02, 0.86, 42.99], [-2.19, 4.76, 43.19], [-2.89, 3.78, 41.78], [-2.22, 1.99, 41.75], [-2.89, 1.04, 40.18], [-2.24, 4.69, 40.2], [-2.89, 3.78, 38.68], [-2.23, 1.97, 38.67], [-2.89, 1.04, 37.15], [-2.24, 4.7, 37.15], [-2.89, 3.78, 35.62], [-2.24, 1.96, 35.62], [-2.89, 1.04, 34.09], [-2.24, 4.7, 34.09], [-2.89, 3.78, 32.56], [-2.24, 1.96, 32.56], [-2.89, 1.04, 31.03], [-2.24, 4.69, 31.02], [-2.89, 3.76, 29.48], [-2.23, 1.95, 29.5], [-2.87, 1.01, 27.97], [-2.27, 4.66, 27.91], [-2.96, 3.61, 26.42], [-2.23, 1.88, 26.39], [-5.59, 2.68, 42.99], [-4.77, 1.11, 43.19], [-5.46, 0.13, 41.78], [-4.79, 3.81, 41.75], [-5.47, 2.86, 40.18], [-4.82, 1.05, 40.2], [-5.46, 0.14, 38.68], [-4.81, 3.79, 38.67], [-5.46, 2.87, 37.15], [-4.81, 1.05, 37.15], [-5.46, 0.13, 35.62], [-4.81, 3.78, 35.62], [-5.46, 2.87, 34.09], [-4.81, 1.05, 34.09], [-5.46, 0.13, 32.56], [-4.81, 3.78, 32.56], [-5.46, 2.86, 31.04], [-4.81, 1.05, 31.04], [-5.46, 0.14, 29.51], [-4.81, 3.79, 29.51], [-5.49, 2.85, 28.01], [-4.78, 1.07, 28.03], [-5.37, 0.18, 26.47], [-4.94, 3.75, 26.44], [-0.44, 4.5, 42.99], [-7.34, 2.93, 43.19], [-0.31, 1.96, 41.78], [-7.37, 0.17, 41.75], [-0.31, 4.69, 40.18], [-7.39, 2.87, 40.2], [-0.31, 1.96, 38.68], [-7.39, 0.15, 38.67], [-0.31, 4.69, 37.15], [-7.39, 2.87, 37.15], [-0.31, 1.96, 35.62], [-7.39, 0.14, 35.62], [-0.31, 4.69, 34.09], [-7.39, 2.87, 34.09], [-0.31, 1.96, 32.56], [-7.39, 0.14, 32.56], [-0.31, 4.69, 31.03], [-7.39, 2.88, 31.04], [-0.32, 1.97, 29.52], [-7.4, 0.15, 29.5], [-0.31, 4.72, 27.93], [-7.41, 2.92, 28.0], [-0.26, 1.96, 26.5], [-7.29, 0.27, 26.5]], "largest_force_eV_per_A": 0.04}, "notes_on_the_results": {"warnings": ["Alone, the slab of SiC has states deep in its gap, as a face that isn't fully reconstructed does. Its bare levels, the dipole and the work may therefore be far from a real surface's, and so may the line-up where the crystals hardly bond."]}, "run_times": ["structure search with the learned potential PET-MAD and D3 (112 atoms): 282 s on 16 vCPUs (AMD EPYC).", "r²SCAN+rVV10 potentials and edges of a bulk crystal in our DFT code, 2 runs (2 atoms): 6 to 12 s each on 16 vCPUs (AMD EPYC, Intel Xeon).", "HSE06 band edges of a bulk crystal in our DFT code, 2 runs (2 atoms): 4 to 8 s each on 16 vCPUs (AMD EPYC, Intel Xeon).", "r²SCAN+rVV10 relaxation of a slab in our DFT code, 3 runs (40 to 112 atoms): 30 to 101 s each on 16 vCPUs (AMD EPYC, Intel Xeon).", "r²SCAN+rVV10 single point of a slab in our DFT code, 3 runs (40 to 112 atoms): 14 to 136 s each on 16 vCPUs (AMD EPYC, Intel Xeon)."]}